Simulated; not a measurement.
{"series": "Wet etching of Si(OSiH₃)(OH)₂–OSiH₃ by HF", "what_changes": "the number of explicit waters", "about": "These values are gathered from the members' own records, and the series may have further members that aren't given here. A pair of members is compared in the methods that have both. The methods disagree on it if two put it in opposite orders, each by more than any stated margin, and it's otherwise too close to tell if one is within that margin. Signs are counted likewise. A percentage is null where the mean size is within the margin. Agreement between methods doesn't show that they're right.", "quantities": [{"quantity": "the free-energy barrier at 25 °C, in kJ/mol, as the largest rise from the separate reactants, their complex or an intermediate", "methods_and_checks": ["Each cluster is a free molecule, whose name gives the bond that breaks after a dash, or as atoms 1 and 2 of its SMILES, and one step's rate isn't a film's etch rate. The functionals' values are def2-TZVPD single points by PySCF 2.15.1, in SMD water unless another continuum is named, on B3LYP-D4's structures, which a learned potential proposed, and with B3LYP-D4's vibrations. Any CCSD(T) is Psi4 1.11's DLPNO, with MP2's correction to the basis limit and ωB97M-V's solvation. The separate reactants are the cluster alone, and the etchant with its waters, each at 1 mol/L but for water, which is pure. Every method's barrier is along the path whose top is the lowest found by ωB97M-V, though it may start from a minimum beside that path, and every method's highest free energy is on that same path, which needn't be the lowest by the other methods. These calculations missed their check against measurements. ωB97M-V's barriers are 13 kJ/mol (17%) off on average for molecules in water, and order 49 of 53 clearly different pairs rightly, but its differences are about as far off as the measured ones are large. Against films' etch rates it's 27 kJ/mol (30%) off for Si, Ge and their compounds, and 44 (54%) too low for metals' oxides. It orders only 24 of 35 clear pairs of films rightly, and wrongly makes nitride faster than silica in dilute HF, and Ge slower than Si in H₂O₂."], "members": [{"member": "no further water molecules", "note": "Associative.", "ωB97M-V": 98.6, "PBE0-D3(BJ)": 102.6, "r²SCAN-D4": 93.0, "LC-ωPBE-D3(BJ)": 101.9, "CCSD(T)": 110.8, "ωB97M-V in C-PCM": 104.7}, {"member": "1 further water molecule", "note": "Associative.", "ωB97M-V": 77.7, "PBE0-D3(BJ)": 82.7, "r²SCAN-D4": 70.0, "LC-ωPBE-D3(BJ)": 83.8, "CCSD(T)": 88.5, "ωB97M-V in C-PCM": 85.6}, {"member": "2 further water molecules", "note": "Associative.", "ωB97M-V": 65.0, "PBE0-D3(BJ)": 67.5, "r²SCAN-D4": 55.2, "LC-ωPBE-D3(BJ)": 70.3, "CCSD(T)": 78.0, "ωB97M-V in C-PCM": 76.9}, {"member": "3 further water molecules", "note": "Associative.", "ωB97M-V": 55.1, "PBE0-D3(BJ)": 57.4, "r²SCAN-D4": 48.2, "LC-ωPBE-D3(BJ)": 57.2, "CCSD(T)": 67.6, "ωB97M-V in C-PCM": 63.7}, {"member": "4 further water molecules", "note": "Associative.", "ωB97M-V": 59.5, "PBE0-D3(BJ)": 61.1, "r²SCAN-D4": 50.0, "LC-ωPBE-D3(BJ)": 64.1, "ωB97M-V in C-PCM": 69.3}, {"member": "6 further water molecules", "note": "Associative.", "ωB97M-V": 59.3, "PBE0-D3(BJ)": 61.7, "r²SCAN-D4": 52.1, "LC-ωPBE-D3(BJ)": 65.1, "ωB97M-V in C-PCM": 68.1}], "agreement": {"margin": 4.0, "all methods": {"on_each_member's_sign": {"agree": 6, "disagree": 0}, "on_each_pair's_order": {"agree": 11, "disagree": 0, "too_close_to_tell": 4}}, "PBE0-D3(BJ) against ωB97M-V": {"on_each_member's_sign": {"agree": 6, "disagree": 0}, "on_each_pair's_order": {"agree": 13, "disagree": 0, "too_close_to_tell": 2}, "mean_difference": 2.97, "mean_absolute_difference_as_percent_of_the_mean_size": 4.3, "mean_absolute_difference_in_changes_between_members_as_percent_of_their_mean_size": 8.0}, "r²SCAN-D4 against ωB97M-V": {"on_each_member's_sign": {"agree": 6, "disagree": 0}, "on_each_pair's_order": {"agree": 11, "disagree": 0, "too_close_to_tell": 4}, "mean_difference": -7.78, "mean_absolute_difference_as_percent_of_the_mean_size": 11.2, "mean_absolute_difference_in_changes_between_members_as_percent_of_their_mean_size": 10.5}, "LC-ωPBE-D3(BJ) against ωB97M-V": {"on_each_member's_sign": {"agree": 6, "disagree": 0}, "on_each_pair's_order": {"agree": 14, "disagree": 0, "too_close_to_tell": 1}, "mean_difference": 4.53, "mean_absolute_difference_as_percent_of_the_mean_size": 6.6, "mean_absolute_difference_in_changes_between_members_as_percent_of_their_mean_size": 10.1}, "ωB97M-V in C-PCM against ωB97M-V": {"on_each_member's_sign": {"agree": 6, "disagree": 0}, "on_each_pair's_order": {"agree": 14, "disagree": 0, "too_close_to_tell": 1}, "mean_difference": 8.85, "mean_absolute_difference_as_percent_of_the_mean_size": 12.8, "mean_absolute_difference_in_changes_between_members_as_percent_of_their_mean_size": 12.5}, "CCSD(T) against ωB97M-V": {"on_each_member's_sign": {"agree": 4, "disagree": 0}, "on_each_pair's_order": {"agree": 6, "disagree": 0}, "mean_difference": 12.1, "mean_absolute_difference_as_percent_of_the_mean_size": 16.4, "mean_absolute_difference_in_changes_between_members_as_percent_of_their_mean_size": 4.8}}}, {"quantity": "the path's highest free energy above the separate reactants at 25 °C, in kJ/mol", "methods_and_checks": ["Each cluster is a free molecule, whose name gives the bond that breaks after a dash, or as atoms 1 and 2 of its SMILES, and one step's rate isn't a film's etch rate. The functionals' values are def2-TZVPD single points by PySCF 2.15.1, in SMD water unless another continuum is named, on B3LYP-D4's structures, which a learned potential proposed, and with B3LYP-D4's vibrations. Any CCSD(T) is Psi4 1.11's DLPNO, with MP2's correction to the basis limit and ωB97M-V's solvation. The separate reactants are the cluster alone, and the etchant with its waters, each at 1 mol/L but for water, which is pure. Every method's barrier is along the path whose top is the lowest found by ωB97M-V, though it may start from a minimum beside that path, and every method's highest free energy is on that same path, which needn't be the lowest by the other methods. These calculations missed their check against measurements. ωB97M-V's barriers are 13 kJ/mol (17%) off on average for molecules in water, and order 49 of 53 clearly different pairs rightly, but its differences are about as far off as the measured ones are large. Against films' etch rates it's 27 kJ/mol (30%) off for Si, Ge and their compounds, and 44 (54%) too low for metals' oxides. It orders only 24 of 35 clear pairs of films rightly, and wrongly makes nitride faster than silica in dilute HF, and Ge slower than Si in H₂O₂."], "members": [{"member": "no further water molecules", "ωB97M-V": 98.6, "PBE0-D3(BJ)": 102.6, "r²SCAN-D4": 93.0, "LC-ωPBE-D3(BJ)": 101.9, "CCSD(T)": 110.8, "ωB97M-V in C-PCM": 104.7}, {"member": "1 further water molecule", "ωB97M-V": 77.7, "PBE0-D3(BJ)": 82.7, "r²SCAN-D4": 70.0, "LC-ωPBE-D3(BJ)": 83.8, "CCSD(T)": 88.5, "ωB97M-V in C-PCM": 85.6}, {"member": "2 further water molecules", "ωB97M-V": 65.0, "PBE0-D3(BJ)": 67.5, "r²SCAN-D4": 55.2, "LC-ωPBE-D3(BJ)": 70.3, "CCSD(T)": 78.0, "ωB97M-V in C-PCM": 76.9}, {"member": "3 further water molecules", "ωB97M-V": 55.1, "PBE0-D3(BJ)": 57.4, "r²SCAN-D4": 48.2, "LC-ωPBE-D3(BJ)": 57.2, "CCSD(T)": 67.6, "ωB97M-V in C-PCM": 63.7}, {"member": "4 further water molecules", "ωB97M-V": 59.5, "PBE0-D3(BJ)": 61.1, "r²SCAN-D4": 50.0, "LC-ωPBE-D3(BJ)": 64.1, "ωB97M-V in C-PCM": 69.3}, {"member": "6 further water molecules", "ωB97M-V": 59.3, "PBE0-D3(BJ)": 61.7, "r²SCAN-D4": 52.1, "LC-ωPBE-D3(BJ)": 65.1, "ωB97M-V in C-PCM": 68.1}], "agreement": {"margin": 4.0, "all methods": {"on_each_member's_sign": {"agree": 6, "disagree": 0}, "on_each_pair's_order": {"agree": 11, "disagree": 0, "too_close_to_tell": 4}}, "PBE0-D3(BJ) against ωB97M-V": {"on_each_member's_sign": {"agree": 6, "disagree": 0}, "on_each_pair's_order": {"agree": 13, "disagree": 0, "too_close_to_tell": 2}, "mean_difference": 2.97, "mean_absolute_difference_as_percent_of_the_mean_size": 4.3, "mean_absolute_difference_in_changes_between_members_as_percent_of_their_mean_size": 8.0}, "r²SCAN-D4 against ωB97M-V": {"on_each_member's_sign": {"agree": 6, "disagree": 0}, "on_each_pair's_order": {"agree": 11, "disagree": 0, "too_close_to_tell": 4}, "mean_difference": -7.78, "mean_absolute_difference_as_percent_of_the_mean_size": 11.2, "mean_absolute_difference_in_changes_between_members_as_percent_of_their_mean_size": 10.5}, "LC-ωPBE-D3(BJ) against ωB97M-V": {"on_each_member's_sign": {"agree": 6, "disagree": 0}, "on_each_pair's_order": {"agree": 14, "disagree": 0, "too_close_to_tell": 1}, "mean_difference": 4.53, "mean_absolute_difference_as_percent_of_the_mean_size": 6.6, "mean_absolute_difference_in_changes_between_members_as_percent_of_their_mean_size": 10.1}, "ωB97M-V in C-PCM against ωB97M-V": {"on_each_member's_sign": {"agree": 6, "disagree": 0}, "on_each_pair's_order": {"agree": 14, "disagree": 0, "too_close_to_tell": 1}, "mean_difference": 8.85, "mean_absolute_difference_as_percent_of_the_mean_size": 12.8, "mean_absolute_difference_in_changes_between_members_as_percent_of_their_mean_size": 12.5}, "CCSD(T) against ωB97M-V": {"on_each_member's_sign": {"agree": 4, "disagree": 0}, "on_each_pair's_order": {"agree": 6, "disagree": 0}, "mean_difference": 12.1, "mean_absolute_difference_as_percent_of_the_mean_size": 16.4, "mean_absolute_difference_in_changes_between_members_as_percent_of_their_mean_size": 4.8}}}]}